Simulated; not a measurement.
{"title": "F dissolved in CoSi, between its sites and at its vacancies", "series": ["F in silicides, at vacancies", "F in silicides, between the sites", "Light impurities in CoSi, at Co vacancies", "Light impurities in CoSi, at Si vacancies", "Light impurities in CoSi, between the sites"], "method": "Plane-wave PAW DFT in VASP 6.6.1, in a neutral periodic cell of the ideal crystal, of fixed size, with no spin–orbit coupling. The supercells have no spin, though PBEsol tested the guest's main structures for a moment. The learned potentials PET-MAD-S 1.6 and PET-OMAD-S 1.0 proposed structures and shaped the optimiser's steps, and give none of the values. r²SCAN relaxed them with quicker settings: a coarse 2×2×2 k-mesh, a smearing of 0.2 eV, a cutoff of 400 eV, and softer PAW datasets, some with fewer semicore shells. Those also gave the guest's force constants, by central differences with the host held still. Its final energies are single points at 500 eV, with the recommended or harder datasets, on a 5×5×5 mesh in the coarse mesh's density (Harris's energy), extrapolated from a smearing of 0.1 eV to none. For those each structure was given any symmetry that it had within 0.1 Å, and stretched to those datasets' lattice, which was relaxed at 800 eV. r²SCAN+rVV10, PBEsol and RPBE gave single points at those structures on the coarse mesh, stretched to each one's own lattice (for r²SCAN+rVV10 only to first order, by the pressure), and take r²SCAN's correction for the mesh and its force constants. Each relaxed its own gases and elements.", "search": "Each potential relaxed the guest from starts all over the crystal and within 2.8 Å of each vacancy, and shook the lowest forms. Forms with a neighbour of another element in the vacancy, and the guest at that neighbour's site, were also sought. r²SCAN screened the unlike low ones by single points, and relaxed the likeliest. A lower form can be missed, and the guest meets no other defect or guest. Twenty random cases were searched again, harder and from another seed but with the same potentials. They gave no lower interstitial, and one trap that was 0.04 eV lower. ", "definitions": "A solution energy is that of putting one guest atom in the crystal, in the lowest form found, and is positive where that costs energy. It's static unless it has the zero-point energies, of the guest and the gas alone. At a vacancy the guest may take the empty site or lie beside it, and the removed atom joins its own pure element (hexagonal close-packed Co; diamond-cubic Si), so those energies are lower in a crystal that is poor in that element, and the sites are not for one equilibrium. A binding energy is that gained when an interstitial guest meets a vacancy that is already there. A solubility is the guests per host atom in equilibrium with 1 bar of each named gas, for an ideal gas and guests that don't meet. Above about −2 it only says how far the guest's activity must fall for the solution to be dilute, and any compound that the guest forms with the host would cap it. Values at a temperature count the guest's own harmonic vibrations and its equivalent places, but not the host's vibrations, expansion, melting or changes of phase, which can be worth a decade or two. A relaxation volume is the defect's swelling of the crystal at a fixed shape: the rise in the cell's pressure times its volume, over the bulk modulus for an even scaling of the perfect crystal. A free crystal's can differ much where the crystal is anisotropic or its atoms shift under pressure, and a small one even in sign. The strain energy is roughly what the even swelling would release, and hasn't been taken off.", "known_errors": "We found no sound measurement for this sort of guest and host, so these values are unchecked. In tests, a still finer mesh moved solution and binding energies by up to 0.07 eV (6%) in eight cases, harder datasets at 600 eV by up to 0.04 eV (1%) in six, and a self-consistent density moved five solution energies by up to 0.03 eV (1%). Seventeen metals' vacancies were within 3% of a second program's. The fine mesh's own correction can be 0.6 eV (20 to 60%), so the other methods, which borrow it, aren't wholly independent. The cell's size wasn't tested. Relaxation volumes come from the coarse mesh, and were up to 12% off for five interstitials, and probably about 20% for copper's vacancy, though one doubtful test gave 50%.", "host": {"name": "CoSi", "structure": "FeSi type", "space_group": "P2_13 (198)", "r²SCAN lattice constants, Å": [4.384, 4.384, 4.384], "r²SCAN bulk modulus, under a uniform stretch with no relaxation, GPa": 252, "supercell": "128 sites, about 12 Å or more from their images", "formation energy, eV per atom": {"r²SCAN": -0.51, "r²SCAN+rVV10": -0.53, "PBEsol": -0.74, "RPBE": -0.56}, "r²SCAN mean Bader charges, e": {"Co": -0.54, "Si": 0.54}}, "forms": {"as an interstitial": {"solution energy, eV": {"from F₂ gas": {"static": {"r²SCAN+rVV10": 2.83, "RPBE": 2.95}, "with zero-point energies": {"r²SCAN": 2.91, "r²SCAN+rVV10": 2.87, "RPBE": 2.99}}, "from HF, leaving H₂": {"static": {"r²SCAN": 5.69, "r²SCAN+rVV10": 5.65, "PBEsol": 5.66, "RPBE": 5.65}, "with zero-point energies": {"r²SCAN": 5.65, "r²SCAN+rVV10": 5.61, "PBEsol": 5.62, "RPBE": 5.61}}}, "log₁₀ of the solubility in this form": {"under F₂": {"100 °C": {"r²SCAN": -43.4, "r²SCAN+rVV10": -43.0, "PBEsol": -43.3, "RPBE": -44.6}, "400 °C": {"r²SCAN": -26.0, "r²SCAN+rVV10": -25.7, "PBEsol": -25.9, "RPBE": -26.6}, "800 °C": {"r²SCAN": -17.8, "r²SCAN+rVV10": -17.7, "PBEsol": -17.8, "RPBE": -18.3}}, "under HF and H₂": {"100 °C": {"r²SCAN": -80.8, "r²SCAN+rVV10": -80.3, "PBEsol": -80.4, "RPBE": -80.3}, "400 °C": {"r²SCAN": -46.9, "r²SCAN+rVV10": -46.6, "PBEsol": -46.7, "RPBE": -46.6}, "800 °C": {"r²SCAN": -31.0, "r²SCAN+rVV10": -30.9, "PBEsol": -30.9, "RPBE": -30.9}}}, "r²SCAN's lowest form": {"form": "The guest lies 1.19 Å from the nearest site, which is one of Si.", "guest's nearest atoms' distances, Å": {"Si": [1.71, 2.02], "Co": [1.89, 1.96]}, "guest's Bader charge, e": -0.96, "guest's Bader volume, Å³": 7.6, "quanta of the guest's vibrations, meV": [32, 53, 64], "relaxation volume, Å³": 14.4, "strain energy of the fixed cell, eV": 0.12}}, "at the Co vacancy": {"lone vacancy's formation energy, eV": {"r²SCAN": 1.25, "r²SCAN+rVV10": 1.32, "PBEsol": 1.63, "RPBE": 1.38}, "solution energy, with the making of the vacancy, eV": {"from F₂ gas": {"static": {"r²SCAN": 1.22, "r²SCAN+rVV10": 1.18, "PBEsol": 1.51, "RPBE": 1.56}, "with zero-point energies": {"r²SCAN": 1.24, "r²SCAN+rVV10": 1.2, "PBEsol": 1.53, "RPBE": 1.59}}, "from HF, leaving H₂": {"static": {"r²SCAN": 4.04, "r²SCAN+rVV10": 4.0, "PBEsol": 4.31, "RPBE": 4.26}, "with zero-point energies": {"r²SCAN": 3.98, "r²SCAN+rVV10": 3.94, "PBEsol": 4.25, "RPBE": 4.2}}}, "binding energy, eV": {"static": {"r²SCAN+rVV10": 2.97, "PBEsol": 2.98, "RPBE": 2.76}, "with zero-point energies": {"r²SCAN": 2.92, "r²SCAN+rVV10": 2.99, "PBEsol": 3.0, "RPBE": 2.78}}, "log₁₀ of the vacancies per host atom that would trap half of the guests": {"100 °C": {"r²SCAN": -40.0, "r²SCAN+rVV10": -41.0, "PBEsol": -41.1, "RPBE": -38.1}, "400 °C": {"r²SCAN": -22.5, "r²SCAN+rVV10": -23.1, "PBEsol": -23.1, "RPBE": -21.5}, "800 °C": {"r²SCAN": -14.4, "r²SCAN+rVV10": -14.7, "PBEsol": -14.8, "RPBE": -13.8}}, "in r²SCAN": {"form": "The guest lies 0.82 Å from the nearest site, which is one of Co. Site with no atom of its own within 0.7 Å: Co (0.8 Å from the guest).", "guest's nearest atoms' distances, Å": {"Si": [1.73]}, "guest's Bader charge, e": -0.96, "guest's Bader volume, Å³": 8.8, "quanta of the guest's vibrations, meV": [23, 29, 54], "relaxation volume, Å³": 4.1, "strain energy of the fixed cell, eV": 0.01, "atoms around the guest (x y z from it, Å)": "Si -1.63 0.04 0.58; Si 0.73 -0.83 2.03; Si -0.17 -2.29 -0.36; Si -0.08 2.32 -0.35; Co -0.15 1.44 1.96; Co -1.51 -0.90 -1.75; Si 0.70 -0.74 -2.53; Si 2.83 0.08 0.47; Si 1.98 1.36 -1.63; Co -0.17 1.38 -2.56; Co 1.98 -2.09 0.56; Co 2.00 2.28 0.54; Si -2.29 1.38 -1.70; Co -1.45 -0.81 2.74; Co -2.36 -2.11 0.54; Co -2.31 2.25 0.53; Co 2.89 -0.81 -1.62"}}, "at the Si vacancy": {"lone vacancy's formation energy, eV": {"PBEsol": 3.14, "RPBE": 2.51}, "solution energy, with the making of the vacancy, eV": {"from F₂ gas": {"static": {"r²SCAN": 2.2, "r²SCAN+rVV10": 2.22, "PBEsol": 2.54, "RPBE": 2.31}, "with zero-point energies": {"r²SCAN": 2.21, "r²SCAN+rVV10": 2.22, "PBEsol": 2.55, "RPBE": 2.32}}, "from HF, leaving H₂": {"static": {"r²SCAN": 5.03, "r²SCAN+rVV10": 5.04, "PBEsol": 5.34, "RPBE": 5.01}, "with zero-point energies": {"r²SCAN": 4.95, "r²SCAN+rVV10": 4.96, "PBEsol": 5.26, "RPBE": 4.93}}}, "binding energy, eV": {"static": {"r²SCAN+rVV10": 3.51, "PBEsol": 3.46, "RPBE": 3.15}, "with zero-point energies": {"r²SCAN": 3.44, "r²SCAN+rVV10": 3.55, "PBEsol": 3.5, "RPBE": 3.18}}, "log₁₀ of the vacancies per host atom that would trap half of the guests": {"100 °C": {"r²SCAN": -46.8, "r²SCAN+rVV10": -48.2, "PBEsol": -47.5, "RPBE": -43.3}, "400 °C": {"r²SCAN": -26.2, "r²SCAN+rVV10": -27.0, "PBEsol": -26.6, "RPBE": -24.3}, "800 °C": {"r²SCAN": -16.7, "r²SCAN+rVV10": -17.2, "PBEsol": -17.0, "RPBE": -15.5}}, "in r²SCAN": {"form": "The guest is on a site of Si, 0.41 Å from its centre.", "guest's nearest atoms' distances, Å": {"Co": [2.1, 2.1, 2.1, 2.63, 2.63, 2.63], "Si": [2.64, 2.64, 2.64]}, "guest's Bader charge, e": -0.72, "guest's Bader volume, Å³": 8.6, "quanta of the guest's vibrations, meV": [22, 22, 31], "relaxation volume, Å³": 2.3, "strain energy of the fixed cell, eV": 0.0, "atoms around the guest (x y z from it, Å)": "Co 0.64 -1.98 -0.29; Co -0.29 -0.64 1.98; Co 1.98 0.29 0.64; Co -2.54 0.28 0.64; Co 0.64 2.54 -0.28; Co -0.28 -0.64 -2.54; Si 0.61 1.64 1.98; Si -1.64 -1.98 0.61; Si 1.98 -0.61 -1.64; Co -1.58 1.58 -1.58; Si -1.57 2.39 0.56; Si -2.39 -0.56 -1.57; Si 0.56 1.57 -2.39; Si 2.78 -1.96 0.58; Si 1.96 -0.58 2.78; Si 0.58 -2.78 1.96"}}}, "run_times": ["a perfect crystal, relaxed in r²SCAN in VASP, 4 runs (2 to 8 atoms): 74 to 259 s each on 32 vCPUs (AMD EPYC, Intel Xeon).", "a perfect crystal, relaxed in PBEsol in VASP, 3 runs (2 to 8 atoms): 35 to 140 s each on 32 vCPUs (AMD EPYC, Intel Xeon).", "a perfect crystal, relaxed in RPBE in VASP, 3 runs (2 to 8 atoms): 33 to 172 s each on 32 vCPUs (AMD EPYC, Intel Xeon).", "a perfect crystal, relaxed in r²SCAN+rVV10 in VASP, 3 runs (2 to 8 atoms): 77 to 322 s each on 32 vCPUs (AMD EPYC, Intel Xeon).", "a reference gas, relaxed in r²SCAN in VASP, with its vibrations, 3 runs (2 atoms): 197 to 355 s each on 16 vCPUs (AMD EPYC, Intel Xeon).", "a reference gas, relaxed in PBEsol in VASP, with its vibrations, 3 runs (2 atoms): 142 to 195 s each on 16 vCPUs (AMD EPYC, Intel Xeon).", "a reference gas, relaxed in RPBE in VASP, with its vibrations, 3 runs (2 atoms): 90 to 153 s each on 16 vCPUs (AMD EPYC).", "a reference gas, relaxed in r²SCAN+rVV10 in VASP, with its vibrations, 3 runs (2 atoms): 550 to 829 s each on 16 vCPUs (AMD EPYC).", "single points in r²SCAN and r²SCAN+rVV10 in VASP, with Bader charges by critic2, and r²SCAN's levels on the fine mesh, 9 runs (127 to 129 atoms): 2,757 to 14,835 s each on 32 vCPUs (AMD EPYC, Intel Xeon).", "a PBEsol single point in VASP, on the coarse mesh, 9 runs (127 to 129 atoms): 550 to 1,395 s each on 16 vCPUs (AMD EPYC, Intel Xeon).", "a RPBE single point in VASP, on the coarse mesh, 9 runs (127 to 129 atoms): 884 to 1,706 s each on 16 vCPUs (AMD EPYC, Intel Xeon).", "a search for forms and paths with the learned potential PET-MAD-S 1.6, which only proposes structures (129 atoms): 1,673 s on 8 vCPUs (AMD EPYC).", "a search for forms and paths with the learned potential PET-OMAD-S 1.0, which only proposes structures (129 atoms): 867 s on 8 vCPUs (AMD EPYC).", "the choice of the next runs, with any further paths from the learned potential PET-MAD-S 1.6, 4 runs: 2 to 3 s each on 4 vCPUs (AMD EPYC, Intel Xeon).", "a r²SCAN single point in VASP, to screen a proposed structure, 24 runs (127 to 129 atoms): 743 to 2,610 s each on 16 vCPUs (AMD EPYC, Intel Xeon).", "a r²SCAN relaxation in VASP, with the guest's force constants, 6 runs (128 to 129 atoms): 2,882 to 4,229 s each on 32 vCPUs (AMD EPYC, Intel Xeon).", "a r²SCAN search for a saddle in VASP, with the guest's force constants and a descent to its ends, 3 runs (129 atoms): 10,649 to 18,488 s each on 32 vCPUs (AMD EPYC, Intel Xeon).", "PBEsol single points in VASP, with and without spin, 4 runs (128 to 129 atoms): 2,315 to 3,743 s each on 16 vCPUs (AMD EPYC).", "a search for single sites' forms with the learned potential PET-MAD-S 1.6, which only proposes structures, 2 runs (127 atoms): 418 to 723 s each on 4 vCPUs (AMD EPYC).", "a search for single sites' forms with the learned potential PET-OMat-S 1.0, which only proposes structures, 2 runs (127 atoms): 180 to 318 s each on 4 vCPUs (AMD EPYC).", "a r²SCAN relaxation in VASP, 2 runs (127 atoms): 1,200 to 1,360 s each on 32 vCPUs (AMD EPYC).", "a search for the guest's forms at a vacancy with the learned potential PET-MAD-S 1.6, which only proposes structures, 4 runs (128 atoms): 200 to 396 s each on 8 vCPUs (AMD EPYC, Intel Xeon).", "a search for the guest's forms at a vacancy with the learned potential PET-OMAD-S 1.0, which only proposes structures, 2 runs (128 atoms): 200 to 244 s each on 8 vCPUs (AMD EPYC, Intel Xeon)."]}